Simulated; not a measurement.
{"property": "segregation of a dopant, solute or vacancy to a planar fault", "host": "Ti", "host_structure": "hcp", "fault": "top of the slip by 1/3[-1 2 -1 0] on (1 0 -1 0)", "guest": "Ca on a site of Ti", "series": ["Guests on sites of Ti at the top of the slip by 1/3[-1 2 -1 0] on (1 0 -1 0) in hcp Ti"], "definition": "A segregation energy is that of the cell with the guest at a site, less that with it at the reference, 11.1 Å from the fault's middle. A negative one means that the fault binds the guest. The crystal has slipped by 0.35 of the vector, where its energy is highest, so a negative one lowers the barrier to slip.", "method": "r²SCAN, with plane waves and PAW, in a fixed periodic cell of 144 sites, in which the faults lie 23 Å apart and the guest 11.0 Å from its images. The learned potential PET-MAD, which knows no charge, relaxed 15 starts, with the guest or its neighbours pushed off each site. r²SCAN relaxed every atom, from each ideal site, keeping each start's symmetry, with each atomic plane's centre held sideways. The plane waves faded out smoothly about a cutoff of 360 eV, with Gaussian smearing of 0.2 eV, and energies are taken to zero width. It was relaxed on 3×3×1 k-points, and its energy is on 6×6×2. The DFT code's search for lower electronic states ran on each final structure, on the coarser mesh, and included magnetic ones. PBEsol and RPBE repeated the main sites as single points on r²SCAN's structures, at 330 and 330 eV. The structures were scaled by 0.989 for PBEsol and 1.011 for RPBE, which brings the pure host to that functional's own volume. There is no spin–orbit coupling, and no vibration or temperature. Neighbours are listed out to 3.51 Å, or to 1.22 times the nearest one's distance if that is more.", "known_errors": "These segregation energies haven't been checked against measurements. Wider or longer cells, or denser k-meshes, moved the energies of ten substitutional solutes in nonmagnetic elemental metals by 0.005 eV (5%) on average, and at most by 0.02. Larger cells weren't tried in compounds. A search with three times the starts and no symmetry changed one of 13 cases drawn at random, none of them an interstitial, by over 0.01 eV. That was Ni in TiN, by 0.06, which can leave its site in several directions. A metal's expansion is an estimate, corrected by the finer mesh's stress and a guessed stiffness, and can differ by 0.05 Å from its relaxed structure's.", "doubts": ["Some of these results are doubtful; see the notes after them."], "segregation_energy_on_the_site_nearest_the_fault's_middle_eV": {"PBEsol": -0.317, "RPBE": -0.406}, "sites": [{"height_ang": -0.81, "segregation_energy_eV": {"PBEsol": -0.317, "RPBE": -0.406}, "r2SCAN": {"without_the_guest": {"neighbours_ang": "1 Ti at 2.703, 6 Ti at 2.935, 2 Ti at 2.994, 2 Ti at 3.014, 2 Ti at 3.416", "moment_muB": -0.44}, "neighbours_ang": "1 Ti at 2.800, 2 Ti at 3.046, 1 Ti at 3.081, 2 Ti at 3.087, 1 Ti at 3.139, 3 Ti at 3.159, 1 Ti at 3.170, 2 Ti at 3.422", "move_off_the_site_ang": 0.09, "moment_muB": 0.05}}, {"height_ang": -1.85, "segregation_energy_eV": {"PBEsol": -0.228, "RPBE": -0.307}, "r2SCAN": {"without_the_guest": {"neighbours_ang": "1 Ti at 2.703, 2 Ti at 2.801, 2 Ti at 2.898, 6 Ti at 2.935", "moment_muB": 0.41}, "neighbours_ang": "1 Ti at 2.839, 2 Ti at 3.003, 2 Ti at 3.053, 3 Ti at 3.064, 1 Ti at 3.102, 1 Ti at 3.121, 1 Ti at 3.126", "move_off_the_site_ang": 0.2, "moment_muB": -0.0}}, {"height_ang": -3.42, "r2SCAN": {"without_the_guest": {"neighbours_ang": "2 Ti at 2.801, 4 Ti at 2.898, 2 Ti at 2.936, 2 Ti at 2.957, 2 Ti at 2.994", "moment_muB": 0.0}, "neighbours_ang": "2 Ti at 2.941, 1 Ti at 3.009, 2 Ti at 3.018, 3 Ti at 3.033, 1 Ti at 3.056, 1 Ti at 3.109, 1 Ti at 3.119, 1 Ti at 3.152", "move_off_the_site_ang": 0.08, "moment_muB": 0.04}}, {"height_ang": -9.42, "r2SCAN": {"without_the_guest": {"neighbours_ang": "2 Ti at 2.866, 4 Ti at 2.879, 6 Ti at 2.936", "moment_muB": -0.01}, "neighbours_ang": "2 Ti at 2.987, 4 Ti at 2.998, 2 Ti at 3.035, 2 Ti at 3.043, 2 Ti at 3.053", "move_off_the_site_ang": 0.0, "moment_muB": -0.0}}, {"height_ang": 11.1, "role": "the reference", "stands_at_eV": 0.0, "r2SCAN": {"without_the_guest": {"neighbours_ang": "2 Ti at 2.866, 4 Ti at 2.876, 4 Ti at 2.936, 2 Ti at 2.943", "moment_muB": -0.0}, "neighbours_ang": "2 Ti at 2.984, 4 Ti at 2.995, 2 Ti at 3.034, 2 Ti at 3.046, 2 Ti at 3.054", "move_off_the_site_ang": 0.01, "moment_muB": -0.0}}], "clean_fault_r2SCAN": {"energy_mJ_per_m2": 294, "expansion_along_the_normal_ang": 0.18, "volume_for_each_site_ang3": 17.45}, "perfect_crystal_r2SCAN": {"space_group": "P6_3/mmc (194)", "unstrained_cell_to_which_the_indices_refer": {"a_ang": 2.936, "b_ang": 2.936, "c_ang": 4.639, "alpha": 90.0, "beta": 90.0, "gamma": 120.0}, "bulk_modulus_at_fixed_shape_and_sites_GPa": 117}, "structures_r2SCAN": {"about": "The atoms are those nearest the guest, in Å from it, with z along the fault's normal.", "cell_ang": [[5.872, -9.278, 0.0], [5.872, 9.278, 0.0], [0.44, 0.0, 23.067]], "at_a_height_of_-0.81_ang": ["Ca 0.000 0.000 0.000", "Ti 0.450 0.000 2.764", "Ti -1.557 2.370 -1.113", "Ti -1.557 -2.370 -1.113", "Ti 3.081 0.000 -0.043", "Ti 1.556 2.380 -1.202", "Ti 1.556 -2.380 -1.202", "Ti -3.132 0.000 -0.221", "Ti -1.516 0.000 -2.769", "Ti -1.027 2.459 1.699", "Ti -1.027 -2.459 1.699", "Ti 1.517 0.000 -2.783", "Ti 1.913 2.395 1.522", "Ti 1.913 -2.395 1.522", "Ti -2.499 0.000 2.531", "Ti 3.331 0.000 2.616", "Ti -0.016 2.321 -3.581", "Ti -0.016 -2.321 -3.581", "Ti 0.010 4.538 -0.061", "Ti 0.010 -4.538 -0.061", "Ti 0.465 2.323 4.184", "Ti 0.465 -2.323 4.184", "Ti -3.972 -2.292 1.464", "Ti -3.972 2.292 1.464", "Ti 4.402 0.000 -2.727", "Ti -1.027 0.000 5.100", "Ti -2.930 -2.320 -3.648", "Ti -2.930 2.320 -3.648", "Ti 2.927 2.336 -3.676", "Ti 2.927 -2.336 -3.676"], "at_the_reference": ["Ca 0.000 0.000 0.000", "Ti 0.000 -2.382 -1.798", "Ti 0.000 2.382 -1.798", "Ti -1.570 -2.368 0.947", "Ti -1.570 2.368 0.947", "Ti 1.571 -2.368 0.946", "Ti 1.571 2.368 0.946", "Ti 3.034 0.000 0.013", "Ti -3.033 0.000 0.014", "Ti -1.513 0.000 -2.643", "Ti 1.514 0.000 -2.643", "Ti 1.511 0.000 2.654", "Ti -1.510 0.000 2.654", "Ti -2.894 -2.325 -1.663", "Ti -2.894 2.325 -1.663", "Ti 2.895 -2.325 -1.663", "Ti 2.895 2.325 -1.663", "Ti 0.000 -2.343 3.394", "Ti 0.000 2.343 3.394", "Ti 0.000 4.532 0.004", "Ti 0.000 -4.532 0.004", "Ti -1.489 -2.334 -4.237", "Ti -1.489 2.334 -4.237", "Ti 1.490 -2.334 -4.237", "Ti 1.490 2.334 -4.237", "Ti 4.397 0.000 2.556", "Ti -4.397 0.000 2.557", "Ti 4.407 0.000 -2.549", "Ti -4.407 0.000 -2.550", "Ti -2.927 -2.331 3.459"]}, "notes_on_the_results": {"doubts": ["r²SCAN gave the host's atoms moments of up to 0.87 μB, though it isn't a magnet, and magnetised the fault even without a guest. It tends to overstate metals' magnetism."]}, "run_times": ["r²SCAN relaxation of the perfect crystal, in the DFT code (2 atoms): 17 s on 8 vCPUs (AMD EPYC).", "r²SCAN single points of the perfect crystal, in the DFT code (18 atoms): 259 s on 8 vCPUs (AMD EPYC).", "r²SCAN relaxations and single points along a slip, in the DFT code, 2 runs (18 atoms): 1,032 to 3,156 s each on 16 vCPUs (AMD EPYC).", "a search of a guest's sites and forms on the learned potential PET-MAD (144 atoms): 32 s on 16 vCPUs (Intel Xeon).", "r²SCAN runs of the wide cell without a guest, in the DFT code, 2 runs (144 atoms): 316 to 595 s each on 16 vCPUs (AMD EPYC, Intel Xeon).", "r²SCAN relaxation and single point of a guest at one site, in the DFT code, 5 runs (144 atoms): 7,569 to 9,939 s each on 32 vCPUs (AMD EPYC, AMD EPYC 9755, Intel Xeon).", "PBEsol search for the perfect crystal's volume, in the DFT code (2 atoms): 5 s on 8 vCPUs (AMD EPYC).", "PBEsol single points on r²SCAN's structures, in the DFT code, 3 runs (144 atoms): 1,889 to 2,272 s each on 16 vCPUs (Intel Xeon).", "RPBE search for the perfect crystal's volume, in the DFT code (2 atoms): 7 s on 8 vCPUs (AMD EPYC).", "RPBE single points on r²SCAN's structures, in the DFT code, 3 runs (144 atoms): 1,290 to 5,352 s each on 16 vCPUs (AMD EPYC, Intel Xeon)."]}